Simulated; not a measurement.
{"material": "amorphous Si₁₈Ga₁₂Te₇₀", "family": "chalcogenide glasses", "design": {"Ge": 0, "As": 0, "Sb": 0, "Si": 18, "Ga": 12, "chalcogens": {"Te": 100}}, "nominal_atomic_percent": {"Si": 18, "Ga": 12, "Te": 70.0}, "method": "One small cell of this glass, which a learned potential quenched from the melt. r²SCAN-D3 in the DFT code relaxed the atoms without spin, in a cell whose volume the potential had set, and HSE06 was run on the result. A gap lies between a cell's highest filled and lowest empty levels at Γ. The gap without tail states leaves about four orbitals per hundred atoms out of each band. The formation energy is from the elements' crystals, with no correction. The quench is many orders of magnitude faster than any real melt's, and the glass has no hydrogen or pores, so a deposited film may be denser or lighter. This composition may crystallise or unmix when it is really melted. In tests r²SCAN-D3 lowered the potential's resting cells by 20 to 75 meV/atom, so the potential's structures are approximate.", "check_against_measurements": "None of these values has been checked against measurements.", "atoms_in_the_cell": {"Ga": 10, "Si": 15, "Te": 58}, "shows_crystalline_order": false, "formation_energy_ev_per_atom": -0.064, "r2scan_gap_ev": 0.453, "r2scan_gap_without_tail_states_ev": 1.154, "hse06_gap_ev": 0.746, "hse06_gap_without_tail_states_ev": 1.527, "relaxation": {"converged": true, "steps": 23, "energy_change_ev": -1.687, "largest_force_left_ev_per_angstrom": 0.043}, "structure_from_the_learned_potential": {"cubic_cell_side_angstrom": 14.406, "positions_angstrom": {"Ga": [[1.337, 2.743, 11.299], [12.385, 8.699, 13.621], [12.75, 5.408, 3.489], [2.277, 11.281, 9.589], [6.92, 5.549, 7.492], [7.9, 2.387, 9.305], [2.537, 10.09, 1.338], [2.485, 10.864, 5.738], [4.694, 8.996, 7.554], [1.019, 3.211, 3.813]], "Si": [[2.281, 13.0, 13.185], [9.282, 13.121, 10.516], [11.392, 8.469, 5.052], [1.127, 13.964, 7.272], [2.237, 2.563, 7.514], [4.644, 9.529, 3.631], [5.422, 7.718, 0.66], [11.135, 8.45, 2.728], [10.944, 9.375, 10.811], [9.902, 5.564, 10.092], [9.498, 0.682, 2.677], [10.599, 11.729, 4.05], [12.612, 4.672, 12.588], [0.89, 3.636, 0.682], [10.12, 14.228, 13.488]], "Te": [[2.874, 3.938, 9.484], [11.744, 13.769, 2.867], [4.884, 3.975, 1.051], [3.04, 3.623, 5.407], [14.005, 6.698, 13.043], [6.513, 5.688, 14.043], [8.8, 5.786, 5.652], [12.465, 10.701, 5.42], [0.022, 12.459, 8.937], [4.771, 12.143, 9.464], [10.85, 0.345, 6.294], [10.186, 3.509, 8.639], [10.68, 6.098, 2.018], [9.452, 1.877, 0.445], [1.808, 1.651, 1.891], [6.753, 3.285, 3.137], [1.236, 13.015, 4.962], [5.901, 9.617, 9.743], [4.554, 13.974, 13.755], [12.876, 2.917, 4.217], [0.851, 5.574, 2.388], [11.123, 0.308, 11.19], [13.208, 9.299, 1.627], [5.998, 7.492, 3.142], [2.009, 9.283, 7.864], [7.591, 6.55, 9.837], [9.832, 10.995, 9.217], [4.927, 11.262, 1.722], [14.244, 1.727, 7.431], [11.639, 7.312, 9.448], [6.472, 9.802, 14.151], [7.1, 2.711, 11.806], [9.088, 12.658, 5.842], [6.118, 3.077, 7.549], [13.368, 3.604, 10.462], [2.4, 4.254, 13.194], [2.96, 7.797, 0.101], [3.452, 0.353, 7.879], [2.133, 9.005, 3.816], [0.766, 0.163, 11.917], [12.954, 6.68, 5.78], [9.374, 10.255, 2.391], [4.749, 6.645, 6.544], [8.17, 12.771, 12.761], [7.738, 14.188, 8.856], [2.391, 10.686, 12.123], [9.122, 8.459, 6.198], [4.788, 1.237, 11.553], [9.313, 2.182, 4.726], [13.033, 10.44, 11.723], [11.911, 12.861, 0.162], [7.566, 13.462, 2.432], [1.113, 12.246, 0.911], [10.078, 4.812, 12.517], [5.64, 0.781, 3.448], [5.228, 10.922, 5.697], [9.83, 8.787, 12.989], [12.95, 2.971, 0.039]]}}, "structure_relaxed_by_dft": {"cubic_cell_side_angstrom": 14.406, "positions_angstrom": {"Ga": [[1.398, 2.918, 11.383], [12.164, 8.645, 13.786], [12.694, 5.187, 3.572], [2.144, 11.299, 9.395], [6.901, 5.563, 7.789], [7.766, 2.298, 9.292], [2.457, 10.194, 1.062], [2.434, 11.049, 5.474], [4.887, 9.174, 7.472], [1.052, 3.304, 3.902]], "Si": [[2.42, 13.288, 13.12], [9.206, 13.066, 10.373], [11.654, 8.296, 5.219], [1.219, 14.006, 7.226], [2.455, 2.584, 7.575], [4.678, 9.508, 3.497], [5.324, 7.657, 0.542], [11.113, 8.307, 2.959], [10.882, 9.484, 11.001], [9.863, 5.806, 10.275], [9.47, 0.509, 2.487], [10.634, 11.621, 4.253], [12.612, 4.566, 12.645], [0.842, 3.701, 0.714], [10.021, 14.081, 13.335]], "Te": [[3.215, 3.779, 9.655], [11.661, 13.577, 2.785], [4.612, 3.729, 0.881], [2.802, 4.099, 5.64], [13.786, 6.711, 13.158], [6.297, 5.597, 13.912], [9.218, 5.445, 6.36], [12.608, 10.609, 5.5], [14.379, 12.471, 8.802], [4.65, 12.352, 9.854], [10.872, 0.45, 6.042], [10.166, 3.795, 8.697], [10.537, 5.984, 2.282], [9.495, 1.743, 0.308], [2.073, 1.852, 1.913], [6.312, 3.005, 3.137], [1.117, 13.169, 4.844], [6.055, 9.941, 9.628], [4.623, 14.143, 13.845], [12.94, 2.689, 4.208], [0.698, 5.597, 2.425], [10.997, 0.31, 11.085], [12.993, 9.433, 1.744], [5.805, 7.346, 3.034], [2.216, 9.414, 7.61], [7.491, 6.646, 10.098], [9.967, 10.954, 9.173], [4.925, 11.185, 1.512], [0.065, 1.786, 7.602], [11.704, 7.436, 9.676], [6.628, 9.74, 14.242], [7.146, 2.613, 11.799], [9.122, 12.709, 5.941], [6.277, 3.086, 7.342], [13.462, 3.657, 10.472], [2.313, 4.506, 13.248], [2.885, 7.928, 14.285], [3.643, 0.322, 7.535], [2.123, 9.202, 3.588], [0.974, 0.323, 11.689], [13.227, 6.504, 5.824], [9.179, 9.984, 3.009], [5.056, 6.829, 6.554], [8.027, 12.737, 12.571], [7.644, 14.119, 8.702], [3.004, 11.033, 11.885], [9.409, 8.146, 6.452], [4.639, 1.536, 11.519], [9.205, 2.081, 4.443], [12.851, 10.612, 12.069], [11.534, 12.437, 0.157], [7.57, 13.277, 2.212], [0.957, 12.219, 0.495], [10.079, 4.74, 12.555], [5.718, 0.392, 3.625], [5.207, 11.057, 5.458], [9.604, 8.611, 12.988], [12.985, 2.851, 0.071]]}}, "run_times": ["a learned potential's quench at 0.5 K/ps in LAMMPS, 4 melts to a run, 4 runs (400 atoms): 4,754 to 4,927 s each on 4 vCPUs (AMD EPYC).", "a learned potential's quench of 6 small cells in LAMMPS (80 atoms): 199 s on 4 vCPUs (AMD EPYC).", "r²SCAN-D3 relaxation, 6 runs (80 to 83 atoms): 362 to 751 s each on 16 vCPUs (AMD EPYC, Intel Xeon).", "r²SCAN-D3 single point, 6 runs (80 to 83 atoms): 11 to 20 s each on 16 vCPUs (AMD EPYC, Intel Xeon).", "HSE06 single point, 6 runs (80 to 83 atoms): 28 to 149 s each on 16 vCPUs (AMD EPYC, Intel Xeon)."]}